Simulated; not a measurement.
{"film": "amorphous In–Ga–Zn oxide (In:Ga:Zn = 3:1:1)", "defect": "one H in an oxygen vacancy", "series": "Single H atoms in oxygen vacancies in amorphous In–Ga–Zn oxide (In:Ga:Zn = 3:1:1), from site to site", "method": "Plane-wave PAW DFT in our DFT code, at the one k-point (¼, ¼, ¼) and at the film's own fixed lattice. r²SCAN found the structures, with the middle of a smooth cutoff at 330 eV in the searches and then at 540 eV. HSE06, DD-PBE0 and HISS are single points at those structures, at 510 eV. DD-PBE0 has 1/ε∞ = 0.26 of exact exchange, by the film's calculated ε∞, and HISS is a double range-separated hybrid. An even number of electrons was relaxed without spin, and then tested for a lower magnetic state in r²SCAN, but in the hybrids only at saddles with a narrow gap. \"HSE06, relaxed\" is no single point, but has each structure converged again in HSE06. At each charge DFT relaxed starting structures about the site, and for a full shell that stayed there a learned potential proposed more. The lowest form at the site was taken, which needn't be the lowest in the cell. Where hops were searched, it then settled, step by step, into any lower minimum that it reaches with its electrons kept, either over less than 0.2 eV or, if that minimum is no hop away, by a way no higher than its lowest hop. Values are for the settled form unless they say otherwise. Only forms with the H on metal were searched, and a hydroxyl beside trapped electrons may lie lower. Further electrons count as the defect's if a metal within 4.2 Å of the H has a good share of them, so their trap may be a new bond beside it. Some starts at −1 moved metals or an O by 1 to 3 Å to make room for one, and how fast such a form arises is unknown. The learned potential followed up only the first round of those starts, and only where that gave a new or lower form. A hop moves an O or H by over 1.5 Å to another site, or changes what an H is bonded to. It keeps any trapped electrons at every minimum and saddle on its way, and in r²SCAN has a barrier back of at least 0.15 eV. Its barrier is r²SCAN's highest saddle over the start, with no zero-point energy or correction for images. Where it has several, those within 0.1 eV of that one were tested too, and some lower ones, as where its prefactor is large. Its rate adds the waiting time over any of them that lengthens the wait by a quarter or more in some method. An untested one may still be the slowest. A rate is along that one way, and counts no time in any minimum but the start. A hop's end may fall further. A single hop may be undone, so these aren't the activation energies of diffusion. Climbing-image nudged elastic bands (NEBs) ran towards the likeliest neighbouring minima. A saddle was sought at each hump, and any that converged was relaxed down both sides, until saddles, or NEBs with no hump, joined the two ends, or a few rounds had run. The lowest hops found are given, with each sort of end in turn. Rates are from harmonic transition-state theory with quantum modes and no thermal expansion, times Skodje and Truhlar's tunnelling factor for a parabolic barrier. A prefactor is one saddle's rate divided by exp(−barrier/kT), so it includes the zero-point energy, which the barrier leaves out. Every method's rate has r²SCAN's prefactor, in which any other mode within 15 cm⁻¹ of zero counts as 15. The modes are the whole cell's, at the lower cutoff. Structures and charges are r²SCAN's. In, Ga and Zn count as bonded to O within 2.65, 2.35 and 2.5 Å, and to H within 2.45, 2.2 and 2.25. A bond to O is broken or made if it passes that by 0.15 Å on both sides. Coordinates are in Å from the O, the vacant site, the H or the middle of two H.", "film's_making": "The film is modelled by 8 cubic, periodic and stoichiometric cells of 168 atoms, with no surface and no hydrogen of their own. A learned potential cooled each from a melt, at 10 K/ps from 1,900 to 700 K, at no pressure. r²SCAN relaxed the cells to zero pressure, though a cube keeps a shear stress of about 1 GPa, and aged them: it put a vacancy (neutral, and +2) or a proton at each O, or a hydride beside each metal atom, relaxed, undid that and relaxed again, and kept any form that was over 0.04 eV lower with no O–O or metal–metal bond. A wider search can still find lower ones. A sputtered or ALD film isn't made so, and its structure may differ.", "known_errors": "At 34 sites r²SCAN's search was repeated with twice the effort and another seed. Of their 50 lowest barriers, 37 stayed within 0.05 eV. The rest moved by a median of 24%, and three several-fold, mostly as the defect began in another form. At the full cutoff and with opposite finite differences, 12 hops' r²SCAN prefactors moved by 0.08 of a decade (root mean square; 20%), but the harmonic approximation itself wasn't tested. Converged again in cells eight times as large, in r²SCAN at the lower cutoff, 61 barriers moved by 0.10 eV (root mean square; 12% of their mean), and most where the defect rearranges the film widely. Nine more had saddles whose filled level lay over r²SCAN's conduction edge or within 0.3 eV of it, and at least four of those ionised. Even with their electrons kept at the defect, the nine fell by 25% on average (17% in HSE06 at those structures), and two by over 75%. At the same structures, 31 r²SCAN barriers differed in VASP by 0.05 eV (root mean square; 6%). Against the RPA at the same structures, 36 barriers of defects with H were on average 12% lower in r²SCAN, and 7 to 8% in HSE06 and DD-PBE0, while HISS's scattered by 12%. For 24 of bare vacancies, the root mean square difference was 5% in HSE06 and DD-PBE0, 10% in r²SCAN and 14% in HISS.", "lab_check": "We found no measured barrier or rate that is known to be this defect's, so these values are unchecked. Models of films' anneals and transistors' drift that were built on like calculations have missed their tests against measurements.", "cell": {"atoms": "In42 Ga14 Zn14 O98", "side_Å": 13.0, "film's_density_g/cm³": 6.27}, "site": "cell 3, site 71 (In2GaZn), an O that was chosen at random, apart from its cell's others", "charges": [{"charge": "+1", "start": {"vacant_O_site_in_the_perfect_film": {"its_metals_(and_how_many_O_each_has)": "Ga at 1.84 Å (4 O), Zn at 2.11 Å (4 O), In at 2.17 Å (6 O), In at 2.32 Å (6 O)", "Bader_charge_e": -1.31, "electron's_potential_energy_over_the_mean_at_O_eV": 0.06}, "hydrogen_is": "H on metal", "hydrogen": [{"nearest_O_Å": 2.72, "its_metals": "Ga at 1.59 Å (3 O), In at 2.17 Å (5 O)", "Bader_charge_e": -0.45}]}, "search": "65 relaxations at neighbouring places, 48 NEBs and 64 saddles", "ionising": "It can give electrons to the conduction band, as it becomes a hydroxyl. In r²SCAN the lowest such way found has its top 2.89 eV over the start. That is only an upper bound, and has no rate, since the band lies well over its true edge at this k-point.", "hops": [{"hop": "from H on metal to a hydroxyl", "saddles_on_the_way": 2, "H_moves_Å": [1.44], "film's_change": {"furthest_move": "Ga by 1.03 Å", "move_over_0.5_Å": "2 Ga, 2 In, 2 Zn and 7 O", "bonds_broken": "2 In–O, 1 Ga–O and 2 Zn–O", "bonds_made": "2 In–O, 3 Ga–O and 1 Zn–O"}, "saddle": {"its_unstable_mode_moves_most": "H", "hydrogen": [{"nearest_O_Å": 1.405, "next_O_Å": 2.65, "between_those_O_Å": 3.09, "nearest_O's_metals": "Zn at 1.92 Å (4 O), In at 2.08 Å (5 O), In at 2.35 Å (6 O)", "its_metals": "Ga at 1.72 Å (3 O), In at 2.41 Å (5 O)", "Bader_charge_e": -0.03}], "atoms_within_3.5_Å_of_the_moving_H_xyz": "H 0.00 0.00 0.00; O -1.01 -0.30 0.93; Ga 0.27 0.26 -1.68; In -0.60 1.59 1.71; Zn -0.68 -2.19 0.79; O -1.67 0.18 -2.05; In 2.47 0.54 0.84; In -3.04 -0.18 -0.23; O 1.35 1.25 2.44; O -0.41 3.04 0.21; O 0.72 -3.01 -0.24; O 0.38 -1.26 -2.83; O 2.51 -1.52 1.56; O -2.49 -2.22 -0.22; O 1.27 1.34 -2.87; O -2.96 1.70 0.69; O 3.30 -0.41 -1.04", "imaginary_wavenumber_cm⁻¹": 1136}, "end": {"hydrogen_is": "a hydroxyl", "hydrogen": [{"nearest_O_Å": 0.997, "next_O_Å": 2.64, "between_those_O_Å": 3.14, "nearest_O's_metals": "Zn at 1.99 Å (4 O), In at 2.16 Å (5 O), In at 2.52 Å (6 O)", "Bader_charge_e": 0.46}], "trapped_electrons": {"of_the_highest_filled_level": "Ga with 3 O has 23% (and gains 0.85 e), In with 5 O has 7% (and gains 0.21 e)", "closest_of_those_metals": "Ga–In at 3.13 Å, against 3.58 in the perfect film"}}, "end_over_the_start_eV": {"r²SCAN": 0.74, "HSE06": 0.86, "DD-PBE0": 0.89, "HISS": 1.33, "HSE06, relaxed": 0.84}, "barrier_eV": {"r²SCAN": 1.21, "HSE06": 1.4, "DD-PBE0": 1.44, "HISS": 1.82, "HSE06, relaxed": 1.4}, "barrier's_range_across_methods": {"eV": 0.61, "percent_of_their_mean": 42}, "zero-point_change_eV": -0.16, "rates": {"100 °C": {"prefactor_THz": 100000.0, "log10_of_the_rate_per_second": {"r²SCAN": 0.7, "HSE06": -2.0, "DD-PBE0": -2.4, "HISS": -7.6, "HSE06, relaxed": -1.9}, "range_in_decades": 8.3, "H's_rate_over_D's": 3.0}, "250 °C": {"prefactor_THz": 29000.0, "log10_of_the_rate_per_second": {"r²SCAN": 4.8, "HSE06": 2.9, "DD-PBE0": 2.6, "HISS": -1.1, "HSE06, relaxed": 3.0}, "range_in_decades": 5.9, "H's_rate_over_D's": 2.0}, "400 °C": {"prefactor_THz": 17000.0, "log10_of_the_rate_per_second": {"r²SCAN": 7.2, "HSE06": 5.7, "DD-PBE0": 5.5, "HISS": 2.6, "HSE06, relaxed": 5.8}, "range_in_decades": 4.6, "H's_rate_over_D's": 1.7}}, "notes": ["Its prefactor is unusually large, as the modes are much softer at the saddle. The harmonic rate may be too high, or another of its saddles may limit it."]}, {"hop": "from H on metal to a hydroxyl", "saddles_on_the_way": 1, "H_moves_Å": [1.79], "film's_change": {"furthest_move": "In by 0.23 Å"}, "saddle": {"its_unstable_mode_moves_most": "H", "hydrogen": [{"nearest_O_Å": 1.333, "next_O_Å": 2.6, "between_those_O_Å": 3.07, "nearest_O's_metals": "In at 2.14 Å (5 O), In at 2.14 Å (6 O), In at 2.19 Å (5 O)", "its_metals": "Ga at 1.79 Å (3 O)", "Bader_charge_e": 0.02}], "atoms_within_3.5_Å_of_the_moving_H_xyz": "H 0.00 0.00 0.00; O -0.43 1.17 0.49; Ga -0.24 -1.10 -1.39; In -1.16 -0.02 2.18; In 2.03 -0.84 1.18; O -2.08 -0.52 -1.48; In 1.05 2.34 -0.53; O 2.51 0.97 0.23; In -2.18 1.62 -0.66; O 0.78 -0.23 -2.72; O 0.85 -0.23 2.77; O -1.82 -1.84 1.54; O -3.15 0.44 0.85; O -0.33 2.74 -2.02; O 2.89 -1.83 -0.70", "imaginary_wavenumber_cm⁻¹": 1294}, "end": {"hydrogen_is": "a hydroxyl", "hydrogen": [{"nearest_O_Å": 1.001, "next_O_Å": 2.58, "between_those_O_Å": 2.93, "nearest_O's_metals": "In at 2.18 Å (5 O), In at 2.23 Å (5 O), In at 2.33 Å (5 O)", "Bader_charge_e": 0.46}], "trapped_electrons": {"of_the_highest_filled_level": "Ga with 3 O has 22% (and gains 0.76 e), In with 5 O has 8% (and gains 0.25 e)", "closest_of_those_metals": "Ga–In at 3.20 Å, against 3.58 in the perfect film"}}, "end_over_the_start_eV": {"r²SCAN": 0.92, "HSE06": 0.96, "DD-PBE0": 0.99, "HISS": 1.33, "HSE06, relaxed": 0.95}, "barrier_eV": {"r²SCAN": 1.24, "HSE06": 1.34, "DD-PBE0": 1.37, "HISS": 1.64, "HSE06, relaxed": 1.34}, "barrier's_range_across_methods": {"eV": 0.39, "percent_of_their_mean": 28}, "zero-point_change_eV": -0.08, "rates": {"100 °C": {"prefactor_THz": 210.0, "log10_of_the_rate_per_second": {"r²SCAN": -2.5, "HSE06": -3.7, "DD-PBE0": -4.1, "HISS": -7.8, "HSE06, relaxed": -3.8}, "range_in_decades": 5.3, "H's_rate_over_D's": 3.5}, "250 °C": {"prefactor_THz": 69.0, "log10_of_the_rate_per_second": {"r²SCAN": 1.8, "HSE06": 1.0, "DD-PBE0": 0.7, "HISS": -1.9, "HSE06, relaxed": 0.9}, "range_in_decades": 3.8, "H's_rate_over_D's": 2.2}, "400 °C": {"prefactor_THz": 44.0, "log10_of_the_rate_per_second": {"r²SCAN": 4.3, "HSE06": 3.6, "DD-PBE0": 3.4, "HISS": 1.4, "HSE06, relaxed": 3.6}, "range_in_decades": 2.9, "H's_rate_over_D's": 1.8}}}, {"hop": "H moves among the metals", "saddles_on_the_way": 2, "H_moves_Å": [2.6], "film's_change": {"furthest_move": "O by 2.76 Å", "move_over_0.5_Å": "14 O, 3 Ga, 4 Zn and 4 In", "bonds_broken": "5 In–O, 2 Ga–O and 5 Zn–O", "bonds_made": "6 In–O, 3 Ga–O and 5 Zn–O"}, "saddle": {"its_unstable_mode_moves_most": "H", "hydrogen": [{"nearest_O_Å": 2.267, "its_metals": "Ga at 1.67 Å (4 O), In at 2.10 Å (5 O), In at 2.31 Å (5 O)", "Bader_charge_e": -0.47}], "atoms_within_3.5_Å_of_the_moving_H_xyz": "H 0.00 0.00 0.00; Ga -0.42 -1.22 -1.06; In 0.20 2.08 -0.20; O 1.97 0.99 0.52; O -1.86 -1.37 0.16; In 1.56 -0.79 1.51; O -1.44 1.73 1.09; O 0.34 -0.26 -2.46; O 1.78 -1.75 -0.43; In -1.76 -0.15 2.16; In 2.68 0.00 -1.34; O 0.22 -0.31 2.98; O 2.09 1.88 -1.90", "imaginary_wavenumber_cm⁻¹": 170}, "end": {"hydrogen_is": "H on metal", "hydrogen": [{"nearest_O_Å": 2.334, "its_metals": "In at 1.73 Å (5 O)", "Bader_charge_e": -0.33}]}, "end_over_the_start_eV": {"r²SCAN": 0.48, "HSE06": 0.59, "DD-PBE0": 0.61, "HISS": 0.87, "HSE06, relaxed": 0.59}, "barrier_eV": {"r²SCAN": 1.48, "HSE06": 1.7, "DD-PBE0": 1.74, "HISS": 2.18, "HSE06, relaxed": 1.69}, "barrier's_range_across_methods": {"eV": 0.69, "percent_of_their_mean": 40}, "zero-point_change_eV": -0.11, "rates": {"100 °C": {"prefactor_THz": 3200.0, "log10_of_the_rate_per_second": {"r²SCAN": -4.5, "HSE06": -7.5, "DD-PBE0": -7.9, "HISS": -13.9, "HSE06, relaxed": -7.4}, "range_in_decades": 9.4, "H's_rate_over_D's": 1.1}, "250 °C": {"prefactor_THz": 2000.0, "log10_of_the_rate_per_second": {"r²SCAN": 1.0, "HSE06": -1.1, "DD-PBE0": -1.4, "HISS": -5.7, "HSE06, relaxed": -1.0}, "range_in_decades": 6.7, "H's_rate_over_D's": 1.1}, "400 °C": {"prefactor_THz": 1700.0, "log10_of_the_rate_per_second": {"r²SCAN": 4.1, "HSE06": 2.5, "DD-PBE0": 2.2, "HISS": -1.1, "HSE06, relaxed": 2.5}, "range_in_decades": 5.2, "H's_rate_over_D's": 1.1}}, "notes": ["Its prefactor is unusually large, as the modes are much softer at the saddle. The harmonic rate may be too high, or another of its saddles may limit it."]}]}], "note_on_the_runs": "A run of rough relaxations has up to four, with the time of all and the steps of the longest.", "run_times": ["rough r²SCAN relaxations of a search, in our DFT code, 24 runs (168 atoms): 317 to 819 s each on 8 vCPUs (AMD EPYC).", "rough r²SCAN bands, with their saddles and descents, in our DFT code, 48 runs (168 atoms): 164 to 2,496 s each on 8 vCPUs (AMD EPYC, Intel Xeon).", "r²SCAN saddle search and single point, in our DFT code, 4 runs (168 atoms): 208 to 361 s each on 8 vCPUs (AMD EPYC).", "single points in HSE06, DD-PBE0, HISS, with the search for lower states, in our DFT code, 6 runs (168 atoms): 37 to 50 s each on one H200.", "HSE06 saddle search and single point, in our DFT code, 3 runs (168 atoms): 27 to 32 s each on one H200.", "r²SCAN relaxation and single point, in our DFT code, 3 runs (168 atoms): 157 to 181 s each on 8 vCPUs (AMD EPYC).", "HSE06 relaxation and single point, in our DFT code, 3 runs (168 atoms): 20 to 22 s each on one H200.", "the whole cell's rough r²SCAN force constants, by finite differences, in our DFT code, 4 runs (168 atoms): 164 to 177 s each on one H200."]}